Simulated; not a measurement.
{"formula": "CuScTe2", "space_group": "R3m", "property": "effective masses", "method": {"name": "r²SCAN+rVV10 without spin–orbit coupling or phonons, as the bare bands' conductivity masses, averaged over each edge's carriers at 300 K", "program": "The DFT code and BoltzTraP2 26.3.1"}, "notes": ["A carrier's mass is the harmonic mean over directions.", "The distance to the next band is the least at one k-point, among the states within 0.1 eV of the edge.", "Spin–orbit coupling on its heavy atoms can change the masses markedly.", "Spin–orbit coupling splits a degenerate valence top, and can make the holes' density-of-states mass lighter.", "Coordinates of k are in the reciprocal axes of the conventional cell.", "The remaining notes are on the crystal's structure and ground state.", "r²SCAN+rVV10 puts Cu's and Ag's filled d levels too high, so such a compound's gap is typically 0.6 to 1.1 eV too narrow, and can close.", "With spin–orbit coupling a gap in r²SCAN+rVV10 is usually too narrow, so it needn't be nearer the real one than the gap without."], "caution": "Some of these results are doubtful; see the notes after them.", "values": {"electron_mass_mₑ": 0.62, "electron_masses_by_direction_mₑ": {"in the ab plane": 0.51, "along c": 1.1}, "electron_density_of_states_mass_mₑ": 2.3, "effective_density_of_conduction_states_at_300_K_per_cm3": 8.7e+19, "conduction_bottom_at": "zone-boundary point k = (0, 0.5, 1)", "distance_to_the_next_conduction_band_eV": 1.38, "hole_mass_mₑ": 0.31, "hole_masses_by_direction_mₑ": {"in the ab plane": 0.26, "along c": 0.56}, "hole_density_of_states_mass_mₑ": 0.55, "effective_density_of_valence_states_at_300_K_per_cm3": 1e+19, "valence_top_at": "Γ", "distance_to_the_next_valence_band_eV": 0.0}, "structure": {"cell": {"a": 4.172, "c": 20.705}, "sites": [["Cu", "3a", 0, 0, 0], ["Sc", "3a", 0, 0, 0.135], ["Te", "3a", 0, 0, 0.3793], ["Te", "3a", 0, 0, 0.8772]], "relaxed_in": "r²SCAN+rVV10", "starting_structure": "a guess, made by putting other elements into another crystal's structure, and relaxing or resizing it with learned potentials"}, "ground_state": {"method": "r²SCAN+rVV10", "program": "dft", "energy_above_hull_meV_per_atom": 8, "magnetic_order": "none"}, "notes_on_the_results": {"notes": ["Two bands meet at the valence top.", "The gap of these bands, 0.17 eV, is well under HSE06's with spin–orbit coupling, 0.40, so a light band's mass is probably too light."], "on_the_method": {"known_error": "These bands' gap is far from HSE06's, which our tests don't cover, and a light band's mass can then be off by a factor of two or more."}}, "run_times": {"this_property": ["r²SCAN+rVV10 single point with band energies, 6 runs (4 atoms, 256 k-points): from 8 s (bands at 58 k-points) to 20 s (bands at 320 k-points) on 4 vCPUs (AMD EPYC), summing to 91 s.", "BoltzTraP2, band interpolation and Boltzmann transport (4 atoms, 4 bands, 759 irreducible k-points): 45 s on 4 vCPUs (AMD EPYC).", "Together these used 9.1 vCPU-minutes."]}}